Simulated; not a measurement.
{"series": "Paramagnetic pairs with B on a site of Si in β-Si₃N₄, at the charge +1", "what_changes": "its partner (a small v is a vacancy)", "about": "These values are gathered from the members' own records, and the series may have further members that aren't given here. A pair of members is compared in the methods that have both. The methods disagree on it if two put it in opposite orders, each by more than any stated margin, and it's otherwise too close to tell if one is within that margin. Signs are counted likewise. A percentage is null where the mean size is within the margin. Agreement between methods doesn't show that they're right.", "quantities": [{"quantity": "the principal hyperfine coupling of ¹⁴N, for the shell and along the axis where it's largest in HSE06, in MHz", "methods_and_checks": ["These are calculated by DFT in VASP, in HSE06, a dielectric-dependent PBE0, r²SCAN and PBEsol, all at HSE06's static structure, with no spin–orbit coupling. Even in the hybrids, a small isotropic part can be off by tens of per cent or more for that reason, as each record's tests on radicals show. Each cell has one k-point. For the same spin density a coupling goes as 1/S. Against measured couplings, HSE06's median error in size was 7% for nuclei other than transition-metal guests' own, which passed our check, and 39% for those, which missed it: d³ and d⁵ ions were too small, and the d⁷ and d⁸ ions of Co, Ni and Cu too large."], "members": [{"member": "C_N, S = 1/2", "note": "on site 1 of N's 2 kinds (3 Si at a mean 1.73 Å in the crystal)", "HSE06": 14.1, "DD-PBE0": 14.1, "r²SCAN": 15.4, "PBEsol": 13.8}, {"member": "C_Si, S = 1", "HSE06": 47.3, "DD-PBE0": 47.0, "PBEsol": 36.6}, {"member": "P_Si, S = 1/2", "HSE06": 104.0, "DD-PBE0": 104.0, "r²SCAN": 116.0, "PBEsol": 65.9}, {"member": "Si_N, S = 1/2", "note": "on site 1 of N's 2 kinds (3 Si at a mean 1.73 Å in the crystal)", "HSE06": 39.8, "DD-PBE0": 39.8, "r²SCAN": 43.1, "PBEsol": 35.5}, {"member": "v_N, S = 1/2", "note": "on site 1 of N's 2 kinds (3 Si at a mean 1.73 Å in the crystal); never the lowest charge", "HSE06": 30.1, "DD-PBE0": 30.1, "r²SCAN": 32.1, "PBEsol": 27.4}]}, {"quantity": "the principal hyperfine coupling of ²⁹Si, for the shell and along the axis where it's largest in HSE06, in MHz", "methods_and_checks": ["These are calculated by DFT in VASP, in HSE06, a dielectric-dependent PBE0, r²SCAN and PBEsol, all at HSE06's static structure, with no spin–orbit coupling. Even in the hybrids, a small isotropic part can be off by tens of per cent or more for that reason, as each record's tests on radicals show. Each cell has one k-point. For the same spin density a coupling goes as 1/S. Against measured couplings, HSE06's median error in size was 7% for nuclei other than transition-metal guests' own, which passed our check, and 39% for those, which missed it: d³ and d⁵ ions were too small, and the d⁷ and d⁸ ions of Co, Ni and Cu too large."], "members": [{"member": "C_N, S = 1/2", "note": "on site 1 of N's 2 kinds (3 Si at a mean 1.73 Å in the crystal)", "HSE06": -63.2, "DD-PBE0": -63.4, "r²SCAN": -67.5, "PBEsol": -68.7}, {"member": "C_Si, S = 1", "HSE06": 22.6, "DD-PBE0": 22.5, "r²SCAN": 24.0, "PBEsol": 18.4}, {"member": "P_Si, S = 1/2", "HSE06": 27.2, "DD-PBE0": 27.2, "r²SCAN": 26.0, "PBEsol": 18.7}, {"member": "Si_N, S = 1/2", "note": "on site 1 of N's 2 kinds (3 Si at a mean 1.73 Å in the crystal)", "HSE06": -384.0, "DD-PBE0": -385.0, "r²SCAN": -410.0, "PBEsol": -350.0}, {"member": "v_N, S = 1/2", "note": "on site 1 of N's 2 kinds (3 Si at a mean 1.73 Å in the crystal); never the lowest charge", "HSE06": -263.0, "DD-PBE0": -262.0, "r²SCAN": -294.0, "PBEsol": -272.0}], "agreement": {"margin": 1.0, "all methods": {"on_each_member's_sign": {"agree": 5, "disagree": 0}, "on_each_pair's_order": {"agree": 9, "disagree": 0, "too_close_to_tell": 1}}, "DD-PBE0 against HSE06": {"on_each_member's_sign": {"agree": 5, "disagree": 0}, "on_each_pair's_order": {"agree": 10, "disagree": 0}, "mean_difference": -0.06, "mean_absolute_difference_as_percent_of_the_mean_size": 0.3, "mean_absolute_difference_in_changes_between_members_as_percent_of_their_mean_size": 0.4}, "r²SCAN against HSE06": {"on_each_member's_sign": {"agree": 5, "disagree": 0}, "on_each_pair's_order": {"agree": 10, "disagree": 0}, "mean_difference": -12.2, "mean_absolute_difference_as_percent_of_the_mean_size": 8.4, "mean_absolute_difference_in_changes_between_members_as_percent_of_their_mean_size": 8.1}, "PBEsol against HSE06": {"on_each_member's_sign": {"agree": 5, "disagree": 0}, "on_each_pair's_order": {"agree": 9, "disagree": 0, "too_close_to_tell": 1}, "mean_difference": 1.36, "mean_absolute_difference_as_percent_of_the_mean_size": 8.1, "mean_absolute_difference_in_changes_between_members_as_percent_of_their_mean_size": 8.1}}}]}